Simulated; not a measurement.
{"formula": "MgV2O6", "space_group": "C2/c", "property": "elastic stiffness", "method": {"name": "r²SCAN, from the stresses under strains of about 1% with the atoms relaxed, at 0 K", "program": "dft", "known_error": "In our tests of r²SCAN on semiconductors and insulators without moments, the bulk modulus was typically 6% from the measured one (167 crystals), and the shear modulus 4%, mostly too high (57)."}, "notes": ["The constants are the independent ones, in Voigt's notation, with x along a and y in the plane of a and b.", "The first three moduli are a polycrystal's, as Hill's means of Reuss's and Voigt's bounds, and they give the sound speeds and the Debye temperature. The hydrostatic bulk modulus is a single crystal's, in the limit of zero pressure. The minimum conductivity is Cahill's estimate of what vibrations alone would carry in the same solid fully disordered, at high temperature, and isn't the crystal's.", "An elastically stable crystal can still have unstable vibrations.", "The remaining notes are on the crystal's structure and ground state.", "In our tests on thirteen oxides of pentavalent V, the gap in r²SCAN was from 13% narrower than the measured one to 30% wider, and more often wider."], "structure": {"cell": {"a": 10.004, "b": 8.972, "c": 5.789, "beta": 110.86}, "sites": [["Mg", "4e", 0, 0.0859, 0.25], ["V", "8f", 0.2037, 0.4102, 0.2461], ["O", "8f", 0.117, 0.0781, 0.6381], ["O", "8f", 0.1387, 0.4915, 0.9492], ["O", "8f", 0.1484, 0.2371, 0.2272]], "relaxed_in": "r²SCAN", "starting_structure": "a guess, made by putting other elements into another crystal's structure, and relaxing or resizing it with learned potentials"}, "values": {"bulk_modulus_GPa": 59.7, "shear_modulus_GPa": 33.7, "young_modulus_GPa": 85.1, "poisson_ratio": 0.26, "elastically_stable": true, "elastic_constants_GPa": {"C11": 110, "C12": 43.9, "C13": 40.0, "C22": 84.7, "C23": 33.7, "C33": 114, "C44": 28.8, "C55": 34.5, "C66": 46.1, "C15": 0.0, "C25": -6.7, "C35": -0.9, "C46": -4.3}, "density_g_per_cm3": 3.04, "hydrostatic_bulk_modulus_GPa": 58.9, "bulk_modulus_bounds_GPa": [58.9, 60.5], "shear_modulus_bounds_GPa": [32.8, 34.6], "universal_anisotropy_index": 0.31, "bulk_over_shear_modulus": 1.77, "young_moduli_along_x_y_z_GPa": [82.1, 62.8, 94.9], "linear_compressibilities_along_x_y_z_per_TPa": [4.15, 7.79, 5.02], "longitudinal_sound_speed_km_per_s": 5.87, "transverse_sound_speed_km_per_s": 3.33, "mean_sound_speed_km_per_s": 3.7, "debye_temperature_K": 463, "minimum_lattice_thermal_conductivity_W_per_m_K": 1.2}, "ground_state": {"method": "r²SCAN", "program": "dft", "energy_above_hull_meV_per_atom": 0, "magnetic_order": "none"}, "run_times": {"this_property": ["r²SCAN relaxation in a fixed cell for the elastic constants, 9 runs (18 atoms, 75 k-points): from 9 s (2 steps) to 19 s (5 steps) on 16 vCPUs (AMD EPYC), summing to 2.2 min."]}}